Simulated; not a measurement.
{"reaction": "Rh(NH2)2Cl + NH3 → Rh(NH2)3 + HCl", "what": "Protolysis in the gas: the NH2 of NH3 takes the place of Cl on Rh, and that leaves with its H.", "about": "One reaction of two uncharged molecules in the gas. The first is a precursor for atomic layer or chemical vapour deposition, a fragment of one or the product of its earlier exchanges, and the other a co-reactant, etchant, by-product or radical that it may meet. Such reactions run where doses overlap, and are only analogues of those on a surface. The reaction was listed by rule, so the same pair may react faster in another way, and its molecules may never have been made. Each is taken as a monomer, though some, such as BH3 and many of Al's, dimerise. Formulas show which atoms are joined, and no multiple bonds.", "method": {"program": "PySCF 2.15.1, in Gaussian basis sets with density fitting. Elements beyond Kr have scalar-relativistic core potentials, and lighter ones no relativity.", "search": "The learned potential OrbMol-v2 searched each molecule's shapes, conformers and spins. It sought the path from random guesses with the bonds half made, and by drawing the free molecules together, and followed each saddle down on both sides. Isomers of one complex are taken to interconvert freely.", "structures": "The lowest few forms of each molecule and the lowest path's saddles were relaxed in ωB97X-D3(BJ), in def2-TZVP with def2-SVP on C and H. So were that path's intermediates, and the reactants' complex and the deepest one where the potential binds them by over 34 kJ/mol, in one whole spin. That functional also gave the harmonic vibrations (by finite differences), the dipoles, the Mayer bond orders and the Hirshfeld charges, whose free atoms are spherical, spin-restricted Hartree–Fock ones.", "energies": "Single points on those structures in def2-TZVPD, with no counterpoise correction. ωB97M-V is the main method, and each molecule has the spin that is lowest in it. Open shells are unrestricted, and so is a singlet saddle, pair's complex or molecule with a partly filled d shell, where ωB97X-D3(BJ) finds that lower. Those states were tested for stability only in that functional, from which the others start. The d⁰ molecules of Cr, Ru and Os were tested too, unless a doubt says otherwise, but are taken as open shells only where all four functionals prefer that by 8 kJ/mol or more, since exact exchange favours it. Other singlet molecules are restricted and untested. r²SCAN has no exact exchange, and usually puts barriers too low. Spin–orbit coupling is left out, but for the levels of free O, OH and halogen atoms, which are from separate first-order PBE0 runs in our DFT code.", "CCSD(T)": "On restricted Hartree–Fock orbitals with a frozen core, in def2-TZVPP, plus MP2's change on going to def2-QZVPP. It isn't extrapolated to a complete basis. Transition metals' outer s and p shells, and the d shells of Ga to Br and In to I, are correlated in these valence bases with no counterpoise correction, which overbinds their saddles and complexes (by up to 26 kJ/mol, or 39%, in a few tests in MP2).", "thermal_terms": "Ideal gases at 1 bar, of rigid rotors with unscaled harmonic vibrations, each in one conformer. The entropy of modes under about 100 cm⁻¹ is damped by Grimme's formula. All the methods share these terms."}, "known_errors": ["Against measurements on small molecules, ωB97M-V missed three of our five marks. Its reaction enthalpies are off by 7 kJ/mol on average (8%) in 27 cases with no transition metal, which passed, and by 20 (24%) in 14 with one, which missed. Its 16 rates of abstraction are off threefold on average, which passed. Its 12 other rates are off twentyfold, and their changes between like cases by 106%, which missed. The worst are its only two of transition metals: Ti(NMe2)4 with NH3 is ten million times too slow, for no known reason, and Fe(CO)4 with H2, which changes spin, 20,000 times too fast. Its 20 activation energies are off by 7 kJ/mol (42%), which missed. In that order CCSD(T), which lacks that Ti case, is off by 6%, 16%, elevenfold, eightfold and 21%. Four more cases have no calculated rate. Nearly all the rates are of silanes and germanes, and none is of Mo, W, Ru, Rh or Ir, nor of an exchange between centres, a silylation, an addition to an oxo or a transfer of O.", "In 47 random cases with a rate, most of them small, a separate search from other random starts gave one over ten times higher in 1 (2%), by 300,000 times, and over ten times lower in 2.", "DFT refines only the potential's lowest saddle for a stage, unless that fails. "], "molecules": {"Rh(NH2)2Cl": {"spin": "singlet", "other_spins_over_it_kJ_mol": {"triplet": {"ωB97M-V": 32.0, "PW6B95-D3(BJ)": 39.9, "PBE0-D3(BJ)": 40.6, "r²SCAN-D4": 45.6}}, "reacting_bonds": ["Rh–Cl 2.21 Å, order 0.88"], "charges_e": ["Rh +0.37"], "dipole_D": 4.66, "symmetry_number": 2}, "NH3": {"spin": "singlet", "reacting_bonds": ["H–N 1.01 Å, order 1.00"], "dipole_D": 1.7, "symmetry_number": 3}, "Rh(NH2)3": {"spin": "singlet", "reacting_bonds": ["Rh–N 1.83 Å, order 1.07"], "charges_e": ["Rh +0.37"], "dipole_D": 0.0, "symmetry_number": 6}, "HCl": {"spin": "singlet", "reacting_bonds": ["H–Cl 1.28 Å, order 0.99"], "dipole_D": 1.26, "symmetry_number": 1}}, "reaction_enthalpy_at_298_K_kJ_mol": {"ωB97M-V": 54.7, "PW6B95-D3(BJ)": 57.3, "PBE0-D3(BJ)": 54.5, "r²SCAN-D4": 51.9, "CCSD(T)": 53.4, "range": "5.4 kJ/mol, 10% of their mean size", "signs": "agree"}, "of_which_zero_point_kJ_mol": -8.1, "reaction_entropy_at_298_K_J_mol_K": -19.3, "ωB97M-V_reaction_free_energy_at_1_bar_kJ_mol": {"100 °C": 61.7, "200 °C": 63.1, "300 °C": 64.3, "400 °C": 65.3}, "paths": [{"whole_spin": "singlet", "tries": 324, "path": "The lowest found, which DFT didn't confirm whole, so it has no rate. A lower one may exist.", "stages": [{"saddle_between": "an intermediate that of the reacting bonds has only the old H–N and the new Rh–N and the products' complex, by descents in DFT", "imaginary_mode_cm-1": "104i", "enthalpy_over_the_free_reactants_at_298_K_kJ_mol": {"ωB97M-V": 44.6, "PW6B95-D3(BJ)": 49.2, "PBE0-D3(BJ)": 35.6, "r²SCAN-D4": 32.3, "CCSD(T)": 45.7, "range": "16.9 kJ/mol, 41% of their mean size", "signs": "agree"}, "of_which_zero_point_kJ_mol": 0.1, "entropy_at_298_K_J_mol_K": -146.2, "parting": ["Rh–Cl 3.77 Å, order 0.07", "H–N 1.18 Å, order 0.59"], "forming": ["Rh–N 1.99 Å, order 0.74", "H–Cl 1.68 Å, order 0.49"], "charge_on_the_first_reactants_atoms_e": -0.14, "structure_Å": "Rh 0.00 0.00 0.00; Cl -3.77 0.09 0.13; N 1.70 -0.64 0.09; H 2.49 -0.06 -0.17; H 1.97 -1.41 0.70; N -0.82 1.00 1.23; H -1.49 0.59 1.88; H -0.79 2.01 1.24; N -1.39 -0.44 -1.36; H -2.40 -0.18 -0.80; H -1.47 -1.43 -1.56; H -1.34 0.07 -2.24"}], "lowest_complexes_found": [{"what": "the reactants' complex", "enthalpy_over_the_free_reactants_at_298_K_kJ_mol": {"ωB97M-V": -70.9, "PW6B95-D3(BJ)": -59.5, "PBE0-D3(BJ)": -60.0, "r²SCAN-D4": -58.9, "range": "12.0 kJ/mol, 19% of their mean size", "signs": "agree"}, "entropy_at_298_K_J_mol_K": -135.8, "parting": ["Rh–Cl 2.33 Å, order 0.74", "H–N 1.02 Å, order 0.96"], "forming": ["Rh–N 2.14 Å, order 0.43", "H–Cl 2.63 Å, order 0.03"], "charge_on_the_first_reactants_atoms_e": -0.23}]}], "doubts": ["Some of these results are doubtful; see the notes after them."], "notes_on_the_results": {"doubts": ["In DFT the singlet path stops at an intermediate, and the rest of the way wasn't followed, so a higher saddle may have been missed."]}, "run_times": ["search over shapes, conformers and spins, with the learned potential OrbMol-v2, 4 runs (2 to 10 atoms): 10 to 59 s each on 4 vCPUs (AMD EPYC, Intel Xeon).", "ωB97X-D3(BJ) relaxations and vibrations, and single points in four functionals, in PySCF (8 atoms): 2,403 s on 16 vCPUs (AMD EPYC).", "ωB97X-D3(BJ) relaxations and vibrations, and single points in four functionals, in PySCF, 2 runs (2 to 4 atoms): 8 to 16 s each on 4 vCPUs (AMD EPYC).", "ωB97X-D3(BJ) relaxations and vibrations, and single points in four functionals, in PySCF (10 atoms): 472 s on 8 vCPUs (AMD EPYC).", "search for a reaction's path, with the learned potential OrbMol-v2, 2 runs (12 atoms): 558 to 696 s each on 16 vCPUs (AMD EPYC, Intel Xeon).", "ωB97X-D3(BJ) saddle search and vibrations, and single points in four functionals, in PySCF (12 atoms): 1,846 s on 8 vCPUs (AMD EPYC).", "ωB97X-D3(BJ) relaxation of a complex, its vibrations, and single points in four functionals, in PySCF (12 atoms): 680 s on 8 vCPUs (AMD EPYC).", "CCSD(T) in a triple-zeta basis, and MP2 in that and a quadruple-zeta one, in PySCF (12 atoms): 781 s on 16 vCPUs (AMD EPYC).", "CCSD(T) in a triple-zeta basis, and MP2 in that and a quadruple-zeta one, in PySCF, 2 runs (8 to 10 atoms): 356 to 719 s each on 8 vCPUs (AMD EPYC, Intel Xeon).", "CCSD(T) in a triple-zeta basis, and MP2 in that and a quadruple-zeta one, in PySCF, 2 runs (2 to 4 atoms): 4 to 8 s each on 4 vCPUs (AMD EPYC)."]}